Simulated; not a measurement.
{"material": "Pm-3m ScPd₃(110) on F-43m ZnS(110)", "family": "metals on semiconductors and insulators", "design": {"substrate": "ZnS", "film": "ScPd3", "fit": 1}, "method": "One abrupt interface between two stoichiometric slabs in vacuum, at 0 K, with the film strained to the substrate. Indices are on the axes of each space group's standard setting. Each crystal was relaxed beforehand in r²SCAN+rVV10 in VASP. The learned potential PET-MAD ranked its faces and endings, and with D3 chose the arrangement, and but for magnetic metals and some other magnets set the film's thinning and inner displacements and each slab's far face, which DFT holds as they are. r²SCAN+rVV10 in our DFT code (PAW, 480 eV, dipole correction) relaxed up to 6 Å on each side of the interface, and the same atoms of each slab alone, for up to three pairs of endings. The values are those of the pair with the highest work of separation less the cost of its two cuts, which is the potential's less what the bare slabs gain in DFT. Band edges are those of the unstrained bulk crystals in HSE06, plus any spin–orbit shift from r²SCAN in VASP, lined up by the atoms' potentials in each slab's middle, and followed to the interface along any field there.", "check_against_measurements": {"summary": "The barriers were compared with published measurements on 249 pairs, whatever face was measured and with a pair's two barriers related by its measured gap, and were 0.45 eV off for electrons and 0.53 for holes (root mean square), with the largest misses on wide gaps. Their differences between two substrates under one metal beat predicting none, though for electrons only narrowly without the gaps of over 5 eV, but those between two metals on one substrate didn't: they were 0.44 eV off against 0.38, though 70% of those measured at 0.2 eV or more had the right sign. The works were compared with those of 62 pairs, mostly from liquid drops on ceramics or glass and then raised by 28% (the median by which the solid metals' calculated surface energies exceed their liquids' measured surface tensions), and were 0.76 J/m² too high on average, most of all on nitrides, SiC and diamond, and their differences were worse than predicting none (1.04 against 0.54 J/m²). The dipole is unchecked. Where two metals' barriers were calculated to differ by 0.65 eV or more, the measured difference was typically a third of that, so a ranking of metals is the calculation's, and may not hold in real contacts. The 25 electron barriers that were calculated at 0.6 eV or less, with 1.5 eV or more for holes, were 0.5 eV too low on average. About a fifth of the library was added after this comparison: most of its magnets, ordered alloys and semimetals, every crystal of over 24 atoms, and those with Pr, Nd or a noble gas. Eleven electron barriers with those metals, seven of them Cr's, were then 0.77 eV off, or 0.43 without Cr on BN, which was 2.2 eV too low. Three more were stopped unfinished.", "properties": {"electron barrier": {"bar": "missed, with an error in a change of substrate of 0.63 eV, against a bar of 0.40 and 1.31 for predicting no change", "least_change_taken_as_resolved": "0.65 eV"}, "hole barrier": {"bar": "missed, with an error in a change of substrate of 0.80 eV, against a bar of 0.40 and 1.71 for predicting no change", "least_change_taken_as_resolved": "0.8 eV"}}, "failed": {"a barrier's change between two metals on one substrate": "an error of 0.44 eV, against a bar of 0.40 and 0.38 for predicting no change", "work of separation": "an error in a change of 1.04 J/m², against a bar of 0.45 and 0.54 for predicting no change"}}, "known_limit": "Against measurements of liquid metals on crystals with a gap, this method's works of separation did worse than predicting no change. They are those of ideal, clean faces, and can be many times the measured ones, above all on diamond, SiC and nitrides. Our DFT code often warns that a k-mesh, which is shifted off Γ, lacks the crystal's symmetry. For 107 bulk crystals with that warning, the HSE06 gaps were within 0.1 eV of VASP's. Its effect on the slabs is untested.", "warnings": ["Nothing tests how far the two crystals would react in time, or whether this interface could be grown. Other faces, endings or oxygen contents can give very different values."], "substrate": {"formula": "ZnS", "space_group": "F-43m", "lattice_lengths_A": [5.37, 5.37, 5.37], "face": "(110)", "cells_in_the_ending": 1, "outer_planes_before_relaxing": "ZnS, ZnS at 1.9 Å", "on_the_relaxed_bare_face": "each element's outermost atom lies at a depth of 0.0 Å for S and 0.6 Å for Zn", "hse06_gap_eV": 3.4, "r2scan_rvv10_gap_without_spin_orbit_coupling_eV": 2.7, "spin_orbit_coupling_included": true, "bare_ionisation_energy_eV": 6.8, "bare_electron_affinity_eV": 3.4}, "film": {"formula": "ScPd3", "space_group": "Pm-3m", "lattice_lengths_A": [3.966, 3.966, 3.966], "face": "(110)", "cells_in_the_ending": 1, "outer_planes_before_relaxing": "Pd, ScPd at 1.4 Å, Pd₂ at 2.8 Å (the cut goes through a plane of Pd₂, and leaves it partly filled, with Pd)", "on_the_relaxed_bare_face": "each element's outermost atom lies at a depth of 0.0 Å for Pd and 1.3 Å for Sc", "note": "The lattice lengths are the unstrained crystal's, and the bare levels the strained film's.", "bare_work_function_eV": 4.11}, "fit": "1 cell of ScPd₃(110) on 1 of ZnS(110), with [001] along [1-10], in 20.4 Å² and 40 atoms; the film is strained by −4.2% and −4.2% in the plane and +4.6% along its normal", "values": {"electron_barrier_eV": 1.63, "hole_barrier_eV": 1.77, "work_of_separation_J_per_m2": 2.06, "shortest_distance_across_A": 2.53, "interface_dipole_eV": -0.91}, "standard_errors": {"work_of_separation_J_per_m2": 0.13, "electron_barrier_eV": 0.03, "hole_barrier_eV": 0.03, "interface_dipole_eV": 0.16}, "definitions": {"electron_barrier_eV": "The substrate's conduction edge less the Fermi level.", "hole_barrier_eV": "The Fermi level less the substrate's valence edge.", "work_of_separation_J_per_m2": "The energy to part the interface into two relaxed slabs, with the film still strained.", "shortest_distance_across_A": "The shortest distance between an atom of the substrate and one of the film.", "interface_dipole_eV": "How far joining raises the film's levels against the substrate's, from where a common vacuum level puts them.", "standard_errors": "Rough allowances for tied endings, a field in a slab, charge in r²SCAN's bands or a semimetal's gap on the k-mesh. They aren't statistical, and leave out the method's own error."}, "search": ["the learned potential PET-MAD, with D3's dispersion, relaxed 32 placings of 3 pairs of endings, and has a work of separation of 2.12 J/m² for this one", "ZnS ends, before relaxing and in one cell of its face, in ZnS, ZnS at 1.9 Å", "ScPd₃ ends, before relaxing and in one cell of its face, in Pd, ScPd at 1.4 Å, Pd₂ at 2.8 Å (the cut goes through a plane of Pd₂, and leaves it partly filled, with Pd)"], "other_endings": ["in the same DFT with ScPd₃ ending in ScPd, Pd₂ at 1.4 Å, ScPd at 2.8 Å, which ranks 0.11 J/m² behind: electron barrier 1.57 eV, hole barrier 1.83 eV, dipole −1.24 eV and work of separation 1.79 J/m², with a bare work function of 3.73 eV for ScPd₃ and Sc–S nearest across (its joined cell's furthest atom, of Zn, moved 0.24 Å)", "in the same DFT with ScPd₃ ending in Pd₂, ScPd at 1.4 Å, Pd₂ at 2.8 Å, which ranks 0.32 J/m² behind: electron barrier 1.43 eV, hole barrier 1.97 eV, dipole −0.32 eV and work of separation 1.60 J/m², with a bare work function of 4.51 eV for ScPd₃ and Pd–S nearest across (its joined cell's furthest atom, of Pd, moved 0.10 Å)", "another pair of endings ties with the first, in this ranking or in the potential's alone, so its values could have come first"], "bonding": "shortest distance across 2.53 Å (Pd–Zn, the film's atom first); contacts within 1.17 times their covalent radii and 0.7 Å of both atoms' shortest: Pd–Zn 19.6 per nm² at 2.53–2.87 Å, Sc–S 4.9 per nm² at 2.55 Å, Pd–S 9.8 per nm² at 2.57 Å, Sc–Zn 9.8 per nm² at 3.14 Å", "structure": {"cell_A": [[3.798, 0.0, 0.0], [0.0, 5.37, 0.0], [0.0, 0.0, 46.08]], "symbols": "Zn S Zn S Zn S Zn S Zn S Zn S Zn S Zn S Zn S Zn S Pd Sc Pd Pd Pd Sc Pd Pd Pd Sc Pd Pd Pd Sc Pd Pd Pd Sc Pd Pd", "substrate_atoms": 20, "positions_from_the_learned_potential_A": [[1.9, 3.07, 7.43], [3.8, 4.12, 6.87], [0.0, 5.37, 8.81], [1.9, 1.34, 8.91], [1.9, 2.7, 10.82], [0.0, 4.05, 10.77], [3.8, 5.37, 12.69], [1.9, 1.34, 12.69], [1.9, 2.69, 14.59], [3.8, 4.03, 14.59], [0.0, 0.0, 16.48], [1.9, 1.34, 16.48], [1.9, 2.69, 18.38], [0.0, 4.03, 18.38], [3.79, 5.36, 20.3], [1.89, 1.32, 20.25], [1.9, 2.72, 22.06], [3.79, 4.04, 22.24], [3.79, 5.04, 24.48], [1.9, 1.15, 23.86], [3.79, 2.68, 39.21], [1.9, 1.28, 37.92], [1.9, 4.05, 37.84], [3.79, 5.35, 36.42], [3.79, 2.65, 36.44], [1.9, 3.99, 34.98], [1.9, 1.31, 34.98], [3.79, 2.66, 33.53], [3.79, 5.34, 33.53], [1.89, 1.31, 32.06], [1.89, 4.0, 32.06], [3.79, 5.34, 30.61], [3.79, 2.66, 30.61], [1.89, 4.0, 29.17], [1.9, 1.31, 29.17], [3.79, 2.68, 27.71], [3.79, 5.34, 27.67], [1.9, 1.31, 26.39], [1.9, 4.03, 26.14], [0.0, 2.53, 24.84]], "relaxed_positions_A": [[1.9, 3.07, 7.43], [3.8, 4.12, 6.87], [0.0, 5.37, 8.81], [1.9, 1.34, 8.91], [1.9, 2.7, 10.82], [0.0, 4.05, 10.77], [3.8, 5.37, 12.69], [1.9, 1.34, 12.69], [1.9, 2.69, 14.59], [3.8, 4.03, 14.59], [0.0, 0.0, 16.48], [1.9, 1.34, 16.48], [1.9, 2.69, 18.38], [0.0, 4.03, 18.38], [3.8, 5.34, 20.32], [1.9, 1.3, 20.24], [1.9, 2.7, 22.07], [3.8, 4.0, 22.25], [3.8, 5.08, 24.54], [1.9, 1.12, 23.86], [3.8, 2.73, 39.21], [1.9, 1.33, 37.92], [1.9, 4.1, 37.85], [3.8, 5.4, 36.42], [3.8, 2.7, 36.44], [1.9, 4.04, 34.98], [1.9, 1.36, 34.98], [3.8, 2.71, 33.53], [3.8, 5.39, 33.53], [1.9, 1.37, 32.06], [1.9, 4.05, 32.06], [3.8, 5.39, 30.6], [3.8, 2.7, 30.6], [1.9, 4.06, 29.2], [1.9, 1.36, 29.15], [3.8, 2.75, 27.68], [3.8, 5.39, 27.66], [1.9, 1.37, 26.4], [1.9, 4.07, 26.15], [-0.0, 2.57, 24.82]], "largest_force_eV_per_A": 0.019}, "run_times": ["structure search with the learned potential PET-MAD and D3 (40 atoms): 106 s on 16 vCPUs (Intel Xeon).", "r²SCAN+rVV10 potentials and edges of a bulk crystal in our DFT code (2 atoms): 4 s on 16 vCPUs (AMD EPYC).", "HSE06 band edges of a bulk crystal in our DFT code (2 atoms): 9 s on 16 vCPUs (Intel Xeon).", "r²SCAN+rVV10 relaxation of a slab in our DFT code, 7 runs (20 to 40 atoms): 15 to 86 s each on 16 vCPUs (AMD EPYC).", "r²SCAN+rVV10 single point of a slab in our DFT code, 7 runs (20 to 40 atoms): 13 to 70 s each on 16 vCPUs (AMD EPYC)."]}